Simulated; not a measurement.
{"material": "P6/mmm LaGa₂(0001) on Pna2₁ MgSiN₂(010)", "family": "metals on semiconductors and insulators", "design": {"substrate": "MgSiN2", "film": "LaGa2", "fit": 1}, "method": "One abrupt interface between two stoichiometric slabs in vacuum, at 0 K, with the film strained to the substrate. Indices are on the axes of each space group's standard setting. Each crystal was relaxed beforehand in r²SCAN+rVV10 in VASP. The learned potential PET-MAD ranked its faces and endings, and with D3 chose the arrangement, and but for magnetic metals and some other magnets set the film's thinning and inner displacements and each slab's far face, which DFT holds as they are. r²SCAN+rVV10 in our DFT code (PAW, 480 eV, dipole correction) relaxed up to 6 Å on each side of the interface, and the same atoms of each slab alone, for up to three pairs of endings. The values are those of the pair with the highest work of separation less the cost of its two cuts, which is the potential's less what the bare slabs gain in DFT. Band edges are those of the unstrained bulk crystals in HSE06, plus any spin–orbit shift from r²SCAN in VASP, lined up by the atoms' potentials in each slab's middle, and followed to the interface along any field there.", "check_against_measurements": {"summary": "The barriers were compared with published measurements on 249 pairs, whatever face was measured and with a pair's two barriers related by its measured gap, and were 0.45 eV off for electrons and 0.53 for holes (root mean square), with the largest misses on wide gaps. Their differences between two substrates under one metal beat predicting none, though for electrons only narrowly without the gaps of over 5 eV, but those between two metals on one substrate didn't: they were 0.44 eV off against 0.38, though 70% of those measured at 0.2 eV or more had the right sign. The works were compared with those of 62 pairs, mostly from liquid drops on ceramics or glass and then raised by 28% (the median by which the solid metals' calculated surface energies exceed their liquids' measured surface tensions), and were 0.76 J/m² too high on average, most of all on nitrides, SiC and diamond, and their differences were worse than predicting none (1.04 against 0.54 J/m²). The dipole is unchecked. Where two metals' barriers were calculated to differ by 0.65 eV or more, the measured difference was typically a third of that, so a ranking of metals is the calculation's, and may not hold in real contacts. The 25 electron barriers that were calculated at 0.6 eV or less, with 1.5 eV or more for holes, were 0.5 eV too low on average. About a fifth of the library was added after this comparison: most of its magnets, ordered alloys and semimetals, every crystal of over 24 atoms, and those with Pr, Nd or a noble gas. Eleven electron barriers with those metals, seven of them Cr's, were then 0.77 eV off, or 0.43 without Cr on BN, which was 2.2 eV too low. Three more were stopped unfinished.", "properties": {"electron barrier": {"bar": "missed, with an error in a change of substrate of 0.63 eV, against a bar of 0.40 and 1.31 for predicting no change", "least_change_taken_as_resolved": "0.65 eV"}, "hole barrier": {"bar": "missed, with an error in a change of substrate of 0.80 eV, against a bar of 0.40 and 1.71 for predicting no change", "least_change_taken_as_resolved": "0.8 eV"}}, "failed": {"a barrier's change between two metals on one substrate": "an error of 0.44 eV, against a bar of 0.40 and 0.38 for predicting no change", "work of separation": "an error in a change of 1.04 J/m², against a bar of 0.45 and 0.54 for predicting no change"}}, "known_limit": "Against measurements of liquid metals on crystals with a gap, this method's works of separation did worse than predicting no change. They are those of ideal, clean faces, and can be many times the measured ones, above all on diamond, SiC and nitrides.", "warnings": ["Nothing tests how far the two crystals would react in time, or whether this interface could be grown. Other faces, endings or oxygen contents can give very different values."], "substrate": {"formula": "MgSiN2", "space_group": "Pna2_1", "lattice_lengths_A": [5.261, 6.445, 4.974], "face": "(010)", "cells_in_the_ending": 1, "outer_planes_before_relaxing": "MgSiN, N at 0.4 Å, MgSiN at 1.7 Å, N at 2.0 Å", "on_the_relaxed_bare_face": "each element's outermost atom lies at a depth of 0.0 Å for N, 0.2 Å for Mg and 0.5 Å for Si", "hse06_gap_eV": 5.59, "r2scan_rvv10_gap_without_spin_orbit_coupling_eV": 4.77, "spin_orbit_coupling_included": false, "bare_ionisation_energy_eV": 6.52, "bare_electron_affinity_eV": 0.94}, "film": {"formula": "LaGa2", "space_group": "P6/mmm", "lattice_lengths_A": [4.283, 4.283, 4.457], "face": "(0001)", "cells_in_the_ending": 1, "outer_planes_before_relaxing": "La, Ga₂ at 2.2 Å", "on_the_relaxed_bare_face": "each element's outermost atom lies at a depth of 0.0 Å for La and 1.9 Å for Ga", "note": "The lattice lengths are the unstrained crystal's, and the bare levels the strained film's.", "bare_work_function_eV": 3.42}, "fit": "5 cells of LaGa₂(0001) on 3 of MgSiN₂(010), with [1-100] along [101], in 78.5 Å² and 189 atoms; the film is strained by +2.9% and −3.9% in the plane and +0.9% along its normal", "values": {"electron_barrier_eV": 2.89, "hole_barrier_eV": 2.7, "work_of_separation_J_per_m2": 2.0, "shortest_distance_across_A": 2.32, "interface_dipole_eV": -0.4}, "standard_errors": {}, "definitions": {"electron_barrier_eV": "The substrate's conduction edge less the Fermi level.", "hole_barrier_eV": "The Fermi level less the substrate's valence edge.", "work_of_separation_J_per_m2": "The energy to part the interface into two relaxed slabs, with the film still strained.", "shortest_distance_across_A": "The shortest distance between an atom of the substrate and one of the film.", "interface_dipole_eV": "How far joining raises the film's levels against the substrate's, from where a common vacuum level puts them."}, "search": ["the learned potential PET-MAD, with D3's dispersion, relaxed 32 placings of 4 pairs of endings, and has a work of separation of 2.05 J/m² for this one", "MgSiN₂ ends, before relaxing and in one cell of its face, in MgSiN, N at 0.4 Å, MgSiN at 1.7 Å, N at 2.0 Å", "LaGa₂ ends, before relaxing and in one cell of its face, in La, Ga₂ at 2.2 Å"], "other_endings": ["in the same DFT with MgSiN₂ ending in another arrangement of the same planes, which ranks 0.11 J/m² behind: electron barrier 2.92 eV, hole barrier 2.66 eV, dipole −0.42 eV and work of separation 2.06 J/m², with a bare ionisation energy of 6.50 eV for MgSiN₂ and La–N nearest across (its joined cell's furthest atom, of La, moved 0.45 Å)", "in the same DFT with LaGa₂ ending in Ga₂, La at 2.2 Å, which ranks 0.71 J/m² behind: electron barrier 2.48 eV, hole barrier 3.11 eV, dipole +1.01 eV and work of separation 1.29 J/m², with a bare work function of 4.42 eV for LaGa₂ and Ga–N nearest across (its joined cell's furthest atom, of Ga, moved 0.74 Å)"], "bonding": "shortest distance across 2.32 Å (La–N, the film's atom first); contacts within 1.17 times their covalent radii and 0.7 Å of both atoms' shortest: La–N 6.4 per nm² at 2.32–2.56 Å, La–Si 5.1 per nm² at 2.94–3.23 Å, La–Mg 1.3 per nm² at 3.18 Å", "structure": {"cell_A": [[4.974, 5.261, 0.0], [-9.948, 5.261, 0.0], [0.0, 0.0, 44.8]], "symbols": "N Si Mg N N Mg Si N N Si Mg N N Mg Si N N Si Mg N N Mg Si N N Si Mg N N Mg Si N N Si Mg N N Mg Si N N Si Mg N N Mg Si N N Si Mg N N Mg Si N N Si Mg N N Mg Si N N Si Mg N N Mg Si N N Si Mg N N Mg Si N N Si Mg N N Mg Si N N Si Mg N N Mg Si N N Si Mg N N Mg Si N N Si Mg N N Mg Si N N Si Mg N N Mg Si N N Si Mg N N Mg Si N N Si Mg N N Mg Si N N Si Mg N N Mg Si N Ga Ga La Ga Ga La Ga Ga La Ga Ga La Ga Ga La Ga Ga La Ga Ga La Ga Ga La Ga Ga La Ga Ga La Ga Ga La Ga Ga La Ga Ga La Ga Ga La Ga Ga La", "substrate_atoms": 144, "positions_from_the_learned_potential_A": [[-2.08, 7.36, 6.95], [-2.63, 5.91, 7.44], [-0.06, 7.43, 7.1], [-4.25, 5.53, 7.34], [-6.75, 4.99, 8.57], [-2.5, 8.38, 8.68], [-5.02, 4.89, 8.74], [-4.6, 8.46, 8.92], [-4.59, 5.84, 10.16], [-0.07, 7.53, 10.34], [-2.48, 5.71, 10.4], [-1.79, 7.65, 10.53], [-4.28, 8.15, 11.77], [-4.98, 4.82, 11.94], [-2.55, 8.26, 11.96], [-7.08, 4.69, 12.15], [-2.1, 7.32, 13.37], [-2.55, 5.63, 13.57], [-0.0, 7.45, 13.58], [-4.28, 5.52, 13.76], [-6.77, 5.0, 14.99], [-2.49, 8.33, 15.17], [-5.04, 4.89, 15.18], [-4.59, 8.46, 15.38], [-4.59, 5.83, 16.6], [-0.06, 7.52, 16.79], [-2.49, 5.7, 16.81], [-1.79, 7.63, 16.98], [-4.28, 8.15, 18.21], [-4.98, 4.82, 18.39], [-2.55, 8.26, 18.41], [-7.08, 4.69, 18.6], [-2.1, 7.32, 19.82], [-2.55, 5.63, 20.01], [-0.0, 7.44, 20.02], [-4.28, 5.53, 20.18], [-6.76, 5.02, 21.44], [-2.48, 8.34, 21.59], [-5.03, 4.9, 21.6], [-4.58, 8.47, 21.81], [-4.53, 5.84, 23.0], [-0.07, 7.56, 23.21], [-2.43, 5.69, 23.34], [-1.79, 7.65, 23.41], [-4.26, 8.09, 24.66], [-5.14, 4.9, 24.66], [-2.53, 8.36, 24.82], [-7.13, 4.78, 25.06], [-7.05, 7.36, 6.95], [-7.6, 5.91, 7.44], [-5.03, 7.43, 7.1], [-9.23, 5.53, 7.34], [3.2, 4.99, 8.57], [2.48, 3.12, 8.68], [-5.02, 10.15, 8.74], [0.38, 3.2, 8.92], [0.38, 0.57, 10.16], [-5.04, 7.53, 10.34], [-7.46, 5.71, 10.4], [-6.77, 7.65, 10.53], [0.7, 2.89, 11.77], [-4.98, 10.08, 11.94], [2.42, 3.0, 11.96], [2.87, 4.69, 12.15], [-7.08, 7.32, 13.37], [-7.53, 5.63, 13.57], [-4.98, 7.45, 13.58], [-9.25, 5.52, 13.76], [3.18, 5.0, 14.99], [2.48, 3.07, 15.17], [-5.04, 10.15, 15.18], [0.38, 3.2, 15.38], [0.38, 0.57, 16.6], [-5.04, 7.52, 16.79], [-7.46, 5.7, 16.81], [-6.77, 7.63, 16.98], [0.69, 2.89, 18.21], [-4.98, 10.08, 18.39], [2.42, 3.0, 18.41], [2.87, 4.69, 18.6], [-7.08, 7.32, 19.82], [-7.52, 5.63, 20.01], [-4.98, 7.45, 20.02], [-9.25, 5.53, 20.2], [3.18, 4.99, 21.41], [2.49, 3.07, 21.6], [-5.05, 10.14, 21.6], [0.38, 3.21, 21.89], [0.34, 0.54, 23.03], [-5.0, 7.5, 23.2], [-7.53, 5.72, 23.25], [-6.73, 7.6, 23.4], [0.72, 2.73, 24.75], [-5.15, 9.94, 24.68], [2.45, 3.03, 24.81], [2.73, 4.73, 24.91], [-2.08, 2.1, 6.95], [2.35, 5.91, 7.44], [-0.06, 2.17, 7.1], [0.72, 5.53, 7.34], [-1.77, 4.99, 8.57], [-2.5, 3.12, 8.68], [-0.04, 4.89, 8.74], [-4.6, 3.2, 8.92], [0.38, 5.84, 10.16], [-0.07, 2.27, 10.34], [2.49, 5.71, 10.4], [-1.79, 2.39, 10.53], [-4.28, 2.89, 11.77], [-0.0, 4.82, 11.94], [-2.55, 3.0, 11.96], [-2.1, 4.69, 12.15], [-2.1, 2.06, 13.37], [2.42, 5.63, 13.57], [-0.0, 2.19, 13.58], [0.69, 5.52, 13.76], [-1.79, 5.0, 14.99], [-2.49, 3.07, 15.17], [-0.06, 4.89, 15.18], [-4.59, 3.2, 15.38], [0.38, 5.83, 16.6], [-0.06, 2.26, 16.79], [2.48, 5.7, 16.81], [-1.79, 2.37, 16.98], [-4.28, 2.89, 18.21], [-0.0, 4.82, 18.39], [-2.55, 3.0, 18.41], [-2.1, 4.69, 18.6], [-2.1, 2.06, 19.82], [2.42, 5.63, 20.0], [-0.0, 2.2, 20.04], [0.69, 5.51, 20.2], [-1.79, 5.01, 21.45], [-2.49, 3.09, 21.6], [-0.07, 4.9, 21.62], [-4.59, 3.22, 21.8], [0.38, 5.89, 23.01], [-0.08, 2.22, 23.28], [2.46, 5.74, 23.18], [-1.81, 2.36, 23.44], [-4.33, 3.01, 24.63], [0.13, 4.73, 24.65], [-2.59, 3.05, 24.83], [-1.93, 4.65, 25.11], [0.45, 5.74, 37.85], [-1.88, 6.48, 37.85], [-1.21, 4.01, 35.9], [0.45, 5.75, 33.7], [-1.88, 6.48, 33.7], [-1.2, 4.02, 31.54], [0.42, 5.78, 29.46], [-1.92, 6.52, 29.12], [-1.3, 4.02, 27.32], [-2.53, 8.89, 37.85], [-4.86, 9.64, 37.85], [-4.19, 7.17, 35.9], [-2.54, 8.91, 33.7], [-4.86, 9.64, 33.7], [-4.2, 7.18, 31.48], [-2.54, 8.93, 29.37], [-4.85, 9.69, 28.96], [-4.22, 7.3, 27.06], [-3.53, 4.69, 37.85], [-5.86, 5.43, 37.85], [-5.19, 2.96, 35.9], [-3.53, 4.7, 33.7], [-5.86, 5.43, 33.7], [-5.22, 2.97, 31.51], [-3.56, 4.73, 29.5], [-5.84, 5.41, 28.99], [-5.18, 2.85, 27.04], [-0.54, 1.53, 37.85], [-2.87, 2.27, 37.85], [2.77, 5.07, 35.9], [-0.55, 1.55, 33.7], [-2.87, 2.28, 33.7], [2.79, 5.05, 31.5], [-0.52, 1.58, 29.48], [-2.9, 2.3, 29.33], [2.69, 5.26, 27.17], [-6.51, 7.84, 37.85], [1.1, 3.32, 37.85], [-8.17, 6.12, 35.9], [-6.52, 7.86, 33.7], [1.11, 3.33, 33.7], [-8.15, 6.1, 31.46], [-6.49, 7.87, 29.42], [1.15, 3.32, 29.13], [-8.03, 6.15, 26.92]], "relaxed_positions_A": [[-2.08, 7.36, 6.95], [-2.63, 5.91, 7.44], [-0.06, 7.43, 7.1], [-4.25, 5.53, 7.34], [-6.75, 4.99, 8.57], [-2.5, 8.38, 8.68], [-5.02, 4.89, 8.74], [-4.6, 8.46, 8.92], [-4.59, 5.84, 10.16], [-0.07, 7.53, 10.34], [-2.48, 5.71, 10.4], [-1.79, 7.65, 10.53], [-4.28, 8.15, 11.77], [-4.98, 4.82, 11.94], [-2.55, 8.26, 11.96], [-7.08, 4.69, 12.15], [-2.1, 7.32, 13.37], [-2.55, 5.63, 13.57], [-0.0, 7.45, 13.58], [-4.28, 5.52, 13.76], [-6.77, 5.0, 14.99], [-2.49, 8.33, 15.17], [-5.04, 4.89, 15.18], [-4.59, 8.46, 15.38], [-4.59, 5.83, 16.6], [-0.06, 7.52, 16.79], [-2.49, 5.7, 16.81], [-1.79, 7.63, 16.98], [-4.28, 8.15, 18.21], [-4.98, 4.82, 18.39], [-2.55, 8.26, 18.41], [-7.08, 4.69, 18.6], [-2.1, 7.32, 19.82], [-2.55, 5.63, 20.02], [-0.0, 7.44, 20.03], [-4.28, 5.52, 20.19], [-6.76, 5.02, 21.45], [-2.48, 8.33, 21.62], [-5.03, 4.9, 21.61], [-4.57, 8.46, 21.83], [-4.53, 5.83, 23.01], [-0.08, 7.55, 23.23], [-2.42, 5.68, 23.38], [-1.79, 7.65, 23.43], [-4.25, 8.06, 24.7], [-5.14, 4.9, 24.7], [-2.49, 8.32, 24.89], [-7.18, 4.78, 25.08], [-7.05, 7.36, 6.95], [-7.6, 5.91, 7.44], [-5.03, 7.43, 7.1], [-9.23, 5.53, 7.34], [3.2, 4.99, 8.57], [2.48, 3.12, 8.68], [-5.02, 10.15, 8.74], [0.38, 3.2, 8.92], [0.38, 0.57, 10.16], [-5.04, 7.53, 10.34], [-7.46, 5.71, 10.4], [-6.77, 7.65, 10.53], [0.7, 2.89, 11.77], [-4.98, 10.08, 11.94], [2.42, 3.0, 11.96], [2.87, 4.69, 12.15], [-7.08, 7.32, 13.37], [-7.53, 5.63, 13.57], [-4.98, 7.45, 13.58], [-9.25, 5.52, 13.76], [3.18, 5.0, 14.99], [2.48, 3.07, 15.17], [-5.04, 10.15, 15.18], [0.38, 3.2, 15.38], [0.38, 0.57, 16.6], [-5.04, 7.52, 16.79], [-7.46, 5.7, 16.81], [-6.77, 7.63, 16.98], [0.69, 2.89, 18.21], [-4.98, 10.08, 18.39], [2.42, 3.0, 18.41], [2.87, 4.69, 18.6], [-7.08, 7.32, 19.82], [-7.52, 5.63, 20.01], [-4.97, 7.45, 20.03], [-9.25, 5.52, 20.2], [3.18, 4.98, 21.41], [2.48, 3.07, 21.63], [-5.05, 10.13, 21.6], [0.38, 3.21, 21.9], [0.34, 0.53, 23.02], [-5.0, 7.49, 23.23], [-7.54, 5.73, 23.26], [-6.72, 7.62, 23.43], [0.74, 2.7, 24.76], [-5.12, 9.95, 24.69], [2.47, 2.99, 24.89], [2.68, 4.73, 24.93], [-2.08, 2.1, 6.95], [2.35, 5.91, 7.44], [-0.06, 2.17, 7.1], [0.72, 5.53, 7.34], [-1.77, 4.99, 8.57], [-2.5, 3.12, 8.68], [-0.04, 4.89, 8.74], [-4.6, 3.2, 8.92], [0.38, 5.84, 10.16], [-0.07, 2.27, 10.34], [2.49, 5.71, 10.4], [-1.79, 2.39, 10.53], [-4.28, 2.89, 11.77], [-0.0, 4.82, 11.94], [-2.55, 3.0, 11.96], [-2.1, 4.69, 12.15], [-2.1, 2.06, 13.37], [2.42, 5.63, 13.57], [-0.0, 2.19, 13.58], [0.69, 5.52, 13.76], [-1.79, 5.0, 14.99], [-2.49, 3.07, 15.17], [-0.06, 4.89, 15.18], [-4.59, 3.2, 15.38], [0.38, 5.83, 16.6], [-0.06, 2.26, 16.79], [2.48, 5.7, 16.81], [-1.79, 2.37, 16.98], [-4.28, 2.89, 18.21], [-0.0, 4.82, 18.39], [-2.55, 3.0, 18.41], [-2.1, 4.69, 18.6], [-2.1, 2.06, 19.82], [2.42, 5.63, 20.0], [0.0, 2.2, 20.05], [0.69, 5.5, 20.2], [-1.8, 5.01, 21.45], [-2.49, 3.09, 21.63], [-0.07, 4.9, 21.63], [-4.59, 3.21, 21.81], [0.39, 5.88, 23.01], [-0.08, 2.21, 23.3], [2.47, 5.74, 23.19], [-1.81, 2.36, 23.45], [-4.33, 2.99, 24.66], [0.21, 4.71, 24.67], [-2.58, 3.01, 24.89], [-1.91, 4.63, 25.14], [0.48, 5.73, 38.05], [-1.85, 6.47, 38.05], [-1.18, 4.01, 36.1], [0.48, 5.74, 33.9], [-1.85, 6.47, 33.9], [-1.17, 4.02, 31.67], [0.46, 5.76, 29.47], [-1.89, 6.51, 29.3], [-1.32, 4.05, 27.34], [-2.5, 8.88, 38.05], [-4.83, 9.63, 38.05], [-4.16, 7.16, 36.1], [-2.51, 8.9, 33.9], [-4.83, 9.63, 33.9], [-4.16, 7.14, 31.63], [-2.49, 8.94, 29.56], [-4.81, 9.7, 29.17], [-4.22, 7.41, 27.11], [-3.5, 4.68, 38.05], [-5.83, 5.42, 38.05], [-5.16, 2.95, 36.1], [-3.5, 4.69, 33.9], [-5.83, 5.42, 33.9], [-5.18, 2.94, 31.66], [-3.52, 4.71, 29.65], [-5.79, 5.42, 29.09], [-5.12, 2.79, 27.09], [-0.51, 1.52, 38.05], [-2.84, 2.26, 38.05], [2.8, 5.06, 36.1], [-0.52, 1.54, 33.9], [-2.84, 2.27, 33.9], [2.81, 5.04, 31.64], [-0.49, 1.58, 29.59], [-2.85, 2.28, 29.49], [2.77, 5.22, 27.2], [-6.48, 7.83, 38.05], [1.14, 3.31, 38.05], [-8.14, 6.11, 36.1], [-6.49, 7.85, 33.9], [1.14, 3.32, 33.9], [-8.12, 6.09, 31.62], [-6.46, 7.88, 29.6], [1.17, 3.34, 29.25], [-7.97, 6.1, 26.97]], "largest_force_eV_per_A": 0.024}, "run_times": ["structure search with the learned potential PET-MAD and D3 (189 atoms): 623 s on 16 vCPUs (AMD EPYC).", "r²SCAN+rVV10 potentials and edges of a bulk crystal in our DFT code (16 atoms): 6 s on 16 vCPUs (AMD EPYC).", "HSE06 band edges of a bulk crystal in our DFT code (16 atoms): 16 s on 16 vCPUs (AMD EPYC).", "r²SCAN+rVV10 relaxation of a slab in our DFT code, 4 runs (144 to 189 atoms): 83 to 1,185 s each on 16 vCPUs (Intel Xeon).", "r²SCAN+rVV10 single point of a slab in our DFT code, 2 runs (189 atoms): 255 to 401 s each on 60 vCPUs (AMD EPYC, Intel Xeon).", "r²SCAN+rVV10 single point of a slab in our DFT code, 2 runs (144 atoms): 162 to 311 s each on 16 vCPUs (Intel Xeon).", "r²SCAN+rVV10 relaxation of a slab in our DFT code, 4 runs (45 to 189 atoms): 236 to 3,995 s each on 16 vCPUs (AMD EPYC, Intel Xeon).", "r²SCAN+rVV10 single point of a slab in our DFT code, 2 runs (45 atoms): 279 to 484 s each on 16 vCPUs (AMD EPYC, Intel Xeon).", "r²SCAN+rVV10 single point of a slab in our DFT code (189 atoms): 552 s on 60 vCPUs (AMD EPYC)."]}